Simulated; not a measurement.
{"reaction": "Cu(hfac) + Si2H6 → Cu(SiH3)2(hfac)", "what": "Oxidative addition in the gas: the metal inserts into the Si–SiH3 bond of Si2H6.", "abbreviations": {"hfac": "hexafluoroacetylacetonate, C5HO2F6"}, "about": "One reaction of two uncharged molecules in the gas. The first is a precursor for atomic layer or chemical vapour deposition, a fragment of one or the product of its earlier exchanges, and the other a co-reactant, etchant, by-product or radical that it may meet. Such reactions run where doses overlap, and are only analogues of those on a surface. The reaction was listed by rule, so the same pair may react faster in another way, and its molecules may never have been made. Each is taken as a monomer, though some, such as BH3 and many of Al's, dimerise. Formulas show which atoms are joined, and no multiple bonds.", "method": {"program": "PySCF 2.15.1, in Gaussian basis sets with density fitting. Elements beyond Kr have scalar-relativistic core potentials, and lighter ones no relativity.", "search": "The learned potential OrbMol-v2 searched each molecule's shapes, conformers and spins. It sought the path from random guesses with the bonds half made, and by drawing the free molecules together, and followed each saddle down on both sides. Isomers of one complex are taken to interconvert freely.", "structures": "The lowest few forms of each molecule and the lowest path's saddles were relaxed in ωB97X-D3(BJ), in def2-TZVP with def2-SVP on C and H. So were that path's intermediates, and the reactants' complex and the deepest one where the potential binds them by over 34 kJ/mol, in one whole spin. That functional also gave the harmonic vibrations (by finite differences), the dipoles, the Mayer bond orders and the Hirshfeld charges, whose free atoms are spherical, spin-restricted Hartree–Fock ones.", "energies": "Single points on those structures in def2-TZVPD, with no counterpoise correction. ωB97M-V is the main method, and each molecule has the spin that is lowest in it. Open shells are unrestricted, and so is a singlet saddle, pair's complex or molecule with a partly filled d shell, where ωB97X-D3(BJ) finds that lower. Those states were tested for stability only in that functional, from which the others start. The d⁰ molecules of Cr, Ru and Os were tested too, unless a doubt says otherwise, but are taken as open shells only where all four functionals prefer that by 8 kJ/mol or more, since exact exchange favours it. Other singlet molecules are restricted and untested. r²SCAN has no exact exchange, and usually puts barriers too low. Spin–orbit coupling is left out, but for the levels of free O, OH and halogen atoms, which are from separate first-order PBE0 runs in our DFT code.", "thermal_terms": "Ideal gases at 1 bar, of rigid rotors with unscaled harmonic vibrations, each in one conformer. The entropy of modes under about 100 cm⁻¹ is damped by Grimme's formula. All the methods share these terms.", "rates": "Transition-state theory from the free reactants over each saddle, with Eckart's tunnelling. That is in series with their meeting, as hard spheres 5 Å across, and with the products' parting, by detailed balance with such a meeting (or for a single product, with its falling apart at kT/h). They're forward rates, in the limit of high pressure, with any complex in a steady state. An error of 10 kJ/mol changes one eightfold at 300 °C. The shared entropies' error can be tenfold too, and isn't in the spread."}, "known_errors": ["Against measurements on small molecules, ωB97M-V missed three of our five marks. Its reaction enthalpies are off by 7 kJ/mol on average (8%) in 27 cases with no transition metal, which passed, and by 20 (24%) in 14 with one, which missed. Its 16 rates of abstraction are off threefold on average, which passed. Its 12 other rates are off twentyfold, and their changes between like cases by 106%, which missed. The worst are its only two of transition metals: Ti(NMe2)4 with NH3 is ten million times too slow, for no known reason, and Fe(CO)4 with H2, which changes spin, 20,000 times too fast. Its 20 activation energies are off by 7 kJ/mol (42%), which missed. In that order CCSD(T), which lacks that Ti case, is off by 6%, 16%, elevenfold, eightfold and 21%. Four more cases have no calculated rate. Nearly all the rates are of silanes and germanes, and none is of Mo, W, Ru, Rh or Ir, nor of an exchange between centres, a silylation, an addition to an oxo or a transfer of O.", "In 47 random cases with a rate, most of them small, a separate search from other random starts gave one over ten times higher in 1 (2%), by 300,000 times, and over ten times lower in 2.", "DFT refines only the potential's lowest saddle for a stage, unless that fails. "], "molecules": {"Cu(hfac)": {"spin": "singlet", "charges_e": ["Cu +0.47"], "dipole_D": 3.05, "symmetry_number": 2}, "Si2H6": {"spin": "singlet", "reacting_bonds": ["Si–Si 2.33 Å, order 0.95"], "charges_e": ["Si +0.20"], "dipole_D": 0.0, "symmetry_number": 6}, "Cu(SiH3)2(hfac)": {"spin": "singlet", "reacting_bonds": ["Cu–Si 2.30 Å, order 0.60"], "charges_e": ["Cu +0.40"], "dipole_D": 3.22, "symmetry_number": 2}}, "the_parted_bond_in_the_product": "Si–Si 2.56 Å, order 0.53", "reaction_enthalpy_at_298_K_kJ_mol": {"ωB97M-V": -80.3, "PW6B95-D3(BJ)": -83.0, "PBE0-D3(BJ)": -88.8, "r²SCAN-D4": -124.5, "range": "44.2 kJ/mol, 47% of their mean size", "signs": "agree"}, "of_which_zero_point_kJ_mol": 5.2, "reaction_entropy_at_298_K_J_mol_K": -157.0, "ωB97M-V_reaction_free_energy_at_1_bar_kJ_mol": {"100 °C": -20.8, "200 °C": -4.0, "300 °C": 12.8, "400 °C": 29.5}, "paths": [{"whole_spin": "singlet", "tries": 96, "path": "The lowest found. A lower one may exist.", "stages": [{"no_barrier": "On the potential the free reactants can fall together into an intermediate with both the old and the new bonds with no barrier. ωB97X-D3(BJ) single points at 18 places on that approach, from +2 to -121 kJ/mol over those molecules in their lowest spins, show none over 4 kJ/mol, though one between two of them wouldn't show, and that functional and basis tend to bind more than ωB97M-V does."}, {"saddle_between": "an intermediate with both the old and the new bonds and the product, by descents on the potential, whose saddle is like this one", "imaginary_mode_cm-1": "77i", "enthalpy_over_the_free_reactants_at_298_K_kJ_mol": {"ωB97M-V": -80.2, "PW6B95-D3(BJ)": -86.5, "PBE0-D3(BJ)": -91.4, "r²SCAN-D4": -122.3, "range": "42.1 kJ/mol, 44% of their mean size", "signs": "agree"}, "of_which_zero_point_kJ_mol": 2.0, "entropy_at_298_K_J_mol_K": -164.2, "parting": ["Si–Si 2.45 Å, order 0.66"], "forming": ["Cu–Si 2.33 Å, order 0.51", "Cu–Si 2.33 Å, order 0.51"], "charge_on_the_first_reactants_atoms_e": -0.07, "structure_Å": "Cu 0.00 0.00 0.00; O 0.21 -1.72 0.95; C 0.25 -2.81 0.32; C 0.18 -3.04 -1.06; H 0.24 -4.07 -1.42; C 0.03 -2.01 -2.01; O -0.06 -0.78 -1.82; C -0.03 -2.40 -3.50; F 0.07 -3.72 -3.71; F -1.20 -1.99 -4.03; F 0.96 -1.80 -4.18; C 0.40 -4.04 1.26; F 1.53 -3.93 1.98; F 0.45 -5.20 0.60; F -0.64 -4.09 2.11; Si 0.86 2.17 -0.07; H 1.95 1.21 -0.43; H 1.38 3.10 0.96; H 0.38 2.92 -1.26; Si -1.06 1.57 1.35; H -1.71 2.88 1.08; H -0.62 1.49 2.76; H -2.03 0.49 1.01"}], "lowest_complexes_found": [{"what": "an intermediate with both the old and the new bonds", "enthalpy_over_the_free_reactants_at_298_K_kJ_mol": {"ωB97M-V": -89.6, "PW6B95-D3(BJ)": -98.3, "PBE0-D3(BJ)": -104.2, "r²SCAN-D4": -136.1, "range": "46.5 kJ/mol, 43% of their mean size", "signs": "agree"}, "entropy_at_298_K_J_mol_K": -163.1, "parting": ["Si–Si 2.34 Å, order 0.85"], "forming": ["Cu–Si 2.44 Å, order 0.38", "Cu–Si 2.43 Å, order 0.38"], "other_bonds_between_the_two": ["Cu–H 1.81 Å, order 0.22", "Cu–H 1.80 Å, order 0.23"], "charge_on_the_first_reactants_atoms_e": -0.09}]}], "rates": {"°C": [100, 200, 300, 400], "log10_rate_constant_cm3_per_molecule_and_s": {"ωB97M-V": [-9.5, -9.5, -9.4, -9.5], "PW6B95-D3(BJ)": [-9.5, -9.5, -9.4, -9.4], "PBE0-D3(BJ)": [-9.5, -9.5, -9.4, -9.4], "r²SCAN-D4": [-9.5, -9.5, -9.4, -9.4], "range": [0.0, 0.0, 0.0, 0.1]}, "ωB97M-V_log10_chance_per_collision": [0.0, 0.0, 0.0, -0.1], "ωB97M-V_limited_at_300_°C_by": "the reactants' meeting, so this is only a ceiling, and the need to line up can make the real rate far lower", "ωB97M-V_tunnelling_factor_at_the_highest_saddle": [1.0, 1.0, 1.0, 1.0]}, "doubts": ["A single product has to lose its energy in collisions, so at a reactor's low pressure the rate can be far lower, or the product may fall apart in another way.", "Some of these results are doubtful; see the notes after them."], "notes_on_the_results": {"doubts": ["Its highest saddle lies below the free reactants in electronic energy, where transition-state theory overstates the rate.", "In the product the parted bond is only 0.23 Å longer than it was, so some of it remains, as a bridge or as in a σ complex."]}, "run_times": ["search over shapes, conformers and spins, with the learned potential OrbMol-v2, 3 runs (8 to 23 atoms): 16 to 172 s each on 4 vCPUs (AMD EPYC, Intel Xeon).", "ωB97X-D3(BJ) relaxations and vibrations, and single points in four functionals, in PySCF (15 atoms): 1,725 s on 16 vCPUs (AMD EPYC).", "ωB97X-D3(BJ) relaxations and vibrations, and single points in four functionals, in PySCF (8 atoms): 60 s on 4 vCPUs (AMD EPYC).", "ωB97X-D3(BJ) relaxations and vibrations, and single points in four functionals, in PySCF (23 atoms): 3,388 s on 32 vCPUs (AMD EPYC).", "search for a reaction's path, with the learned potential OrbMol-v2 (23 atoms): 606 s on 16 vCPUs (AMD EPYC).", "ωB97X-D3(BJ) single points along a path, in PySCF (23 atoms): 1,860 s on 32 vCPUs (AMD EPYC).", "ωB97X-D3(BJ) saddle search and vibrations, and single points in four functionals, in PySCF (23 atoms): 2,996 s on 32 vCPUs (AMD EPYC).", "ωB97X-D3(BJ) relaxation of a complex, its vibrations, and single points in four functionals, in PySCF, 2 runs (23 atoms): 4,156 to 4,945 s each on 32 vCPUs (AMD EPYC, Intel Xeon)."]}